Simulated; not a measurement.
{"series": "The (10-10) films of Ta2N (anti-CdI2 type) with both faces ending in Ta that, as cut, lies 0.89 Å above the next layer, of Ta", "what_changes": "the thickness", "about": "These values are gathered from the members' own records, and the series may have further members that aren't given here. A pair of members is compared in the methods that have both. The methods disagree on it if two put it in opposite orders, each by more than any stated margin, and it's otherwise too close to tell if one is within that margin. Signs are counted likewise. A percentage is null where the mean size is within the margin. Agreement between methods doesn't show that they're right.", "quantities": [{"quantity": "the ballistic conductance per area along [1-210], in 1/(fΩ m²)", "methods_and_checks": ["Plane-wave DFT in VASP, for perfect, free-standing cuts through the crystal, relaxed in r²SCAN in their shortest repeat, and scaled to each other method's lattice. PBEsol+SOC has spin–orbit coupling. Sizes are nominal. The ballistic conductance counts the open channels at 300 K, and isn't a resistivity. It hasn't been checked against measurements."], "members": [{"member": "0.44 nm, of Ta4N", "r²SCAN": 1.15, "PBEsol": 1.33, "RPBE": 1.19, "PBEsol+SOC": 1.27}, {"member": "0.71 nm, of Ta6N2", "note": "It has moments in r²SCAN, unlike the bulk in these runs. r²SCAN tends to overestimate a metal's moments, so they may be too large or spurious. The methods differ by over half on the largest moment, which is part of their spread.", "r²SCAN": 0.683, "PBEsol": 0.807, "RPBE": 0.786, "PBEsol+SOC": 0.721}, {"member": "1.24 nm, of Ta10N4", "note": "It has moments in r²SCAN, unlike the bulk in these runs. r²SCAN tends to overestimate a metal's moments, so they may be too large or spurious. The methods differ by over half on the largest moment, which is part of their spread.", "r²SCAN": 0.537, "PBEsol": 0.65, "RPBE": 0.586, "PBEsol+SOC": 0.611}, {"member": "1.78 nm, of Ta14N6", "note": "It has moments in r²SCAN, unlike the bulk in these runs. r²SCAN tends to overestimate a metal's moments, so they may be too large or spurious. The methods differ by over half on the largest moment, which is part of their spread.", "r²SCAN": 0.473, "PBEsol": 0.543, "RPBE": 0.512, "PBEsol+SOC": 0.5}], "agreement": {"margin": 0.02, "all methods": {"on_each_member's_sign": {"agree": 4, "disagree": 0}, "on_each_pair's_order": {"agree": 6, "disagree": 0}}, "PBEsol against r²SCAN": {"on_each_member's_sign": {"agree": 4, "disagree": 0}, "on_each_pair's_order": {"agree": 6, "disagree": 0}, "mean_difference": 0.122, "mean_absolute_difference_as_percent_of_the_mean_size": 17.1, "mean_absolute_difference_in_changes_between_members_as_percent_of_their_mean_size": 15.7}, "RPBE against r²SCAN": {"on_each_member's_sign": {"agree": 4, "disagree": 0}, "on_each_pair's_order": {"agree": 6, "disagree": 0}, "mean_difference": 0.0577, "mean_absolute_difference_as_percent_of_the_mean_size": 8.1, "mean_absolute_difference_in_changes_between_members_as_percent_of_their_mean_size": 9.2}, "PBEsol+SOC against r²SCAN": {"on_each_member's_sign": {"agree": 4, "disagree": 0}, "on_each_pair's_order": {"agree": 6, "disagree": 0}, "mean_difference": 0.0648, "mean_absolute_difference_as_percent_of_the_mean_size": 9.1, "mean_absolute_difference_in_changes_between_members_as_percent_of_their_mean_size": 14.5}}}, {"quantity": "the ballistic conductance per area along [0001], in 1/(fΩ m²)", "methods_and_checks": ["Plane-wave DFT in VASP, for perfect, free-standing cuts through the crystal, relaxed in r²SCAN in their shortest repeat, and scaled to each other method's lattice. PBEsol+SOC has spin–orbit coupling. Sizes are nominal. The ballistic conductance counts the open channels at 300 K, and isn't a resistivity. It hasn't been checked against measurements."], "members": [{"member": "0.44 nm, of Ta4N", "r²SCAN": 0.909, "PBEsol": 1.02, "RPBE": 0.938, "PBEsol+SOC": 0.893}, {"member": "0.71 nm, of Ta6N2", "note": "It has moments in r²SCAN, unlike the bulk in these runs. r²SCAN tends to overestimate a metal's moments, so they may be too large or spurious. The methods differ by over half on the largest moment, which is part of their spread.", "r²SCAN": 0.674, "PBEsol": 0.761, "RPBE": 0.764, "PBEsol+SOC": 0.657}, {"member": "1.24 nm, of Ta10N4", "note": "It has moments in r²SCAN, unlike the bulk in these runs. r²SCAN tends to overestimate a metal's moments, so they may be too large or spurious. The methods differ by over half on the largest moment, which is part of their spread.", "r²SCAN": 0.623, "PBEsol": 0.743, "RPBE": 0.712, "PBEsol+SOC": 0.689}, {"member": "1.78 nm, of Ta14N6", "note": "It has moments in r²SCAN, unlike the bulk in these runs. r²SCAN tends to overestimate a metal's moments, so they may be too large or spurious. The methods differ by over half on the largest moment, which is part of their spread.", "r²SCAN": 0.61, "PBEsol": 0.683, "RPBE": 0.663, "PBEsol+SOC": 0.637}], "agreement": {"margin": 0.03, "all methods": {"on_each_member's_sign": {"agree": 4, "disagree": 0}, "on_each_pair's_order": {"agree": 3, "disagree": 1, "too_close_to_tell": 2}}, "PBEsol against r²SCAN": {"on_each_member's_sign": {"agree": 4, "disagree": 0}, "on_each_pair's_order": {"agree": 4, "disagree": 0, "too_close_to_tell": 2}, "mean_difference": 0.0978, "mean_absolute_difference_as_percent_of_the_mean_size": 13.9, "mean_absolute_difference_in_changes_between_members_as_percent_of_their_mean_size": 17.4}, "RPBE against r²SCAN": {"on_each_member's_sign": {"agree": 4, "disagree": 0}, "on_each_pair's_order": {"agree": 5, "disagree": 0, "too_close_to_tell": 1}, "mean_difference": 0.0652, "mean_absolute_difference_as_percent_of_the_mean_size": 9.3, "mean_absolute_difference_in_changes_between_members_as_percent_of_their_mean_size": 23.1}, "PBEsol+SOC against r²SCAN": {"on_each_member's_sign": {"agree": 4, "disagree": 0}, "on_each_pair's_order": {"agree": 3, "disagree": 1, "too_close_to_tell": 2}, "mean_difference": 0.015, "mean_absolute_difference_as_percent_of_the_mean_size": 4.5, "mean_absolute_difference_in_changes_between_members_as_percent_of_their_mean_size": 30.8}}}, {"quantity": "the excess energy over the bulk and any surplus element, for the nominal surface, as a mean of both faces, in J/m²", "methods_and_checks": ["Plane-wave DFT in VASP, for perfect, free-standing cuts through the crystal, relaxed in r²SCAN in their shortest repeat, and scaled to each other method's lattice. PBEsol+SOC has spin–orbit coupling. Sizes are nominal. The ballistic conductance counts the open channels at 300 K, and isn't a resistivity. It hasn't been checked against measurements."], "members": [{"member": "0.44 nm, of Ta4N", "r²SCAN": 2.82, "PBEsol": 2.95, "RPBE": 2.51}, {"member": "0.71 nm, of Ta6N2", "note": "It has moments in r²SCAN, unlike the bulk in these runs. r²SCAN tends to overestimate a metal's moments, so they may be too large or spurious. The methods differ by over half on the largest moment, which is part of their spread.", "r²SCAN": 2.74, "PBEsol": 2.91, "RPBE": 2.46}, {"member": "1.24 nm, of Ta10N4", "note": "It has moments in r²SCAN, unlike the bulk in these runs. r²SCAN tends to overestimate a metal's moments, so they may be too large or spurious. The methods differ by over half on the largest moment, which is part of their spread.", "r²SCAN": 2.73, "PBEsol": 2.91, "RPBE": 2.45}, {"member": "1.78 nm, of Ta14N6", "note": "It has moments in r²SCAN, unlike the bulk in these runs. r²SCAN tends to overestimate a metal's moments, so they may be too large or spurious. The methods differ by over half on the largest moment, which is part of their spread.", "r²SCAN": 2.73, "PBEsol": 2.91, "RPBE": 2.45}], "agreement": {"margin": 0.03, "all methods": {"on_each_member's_sign": {"agree": 4, "disagree": 0}, "on_each_pair's_order": {"agree": 3, "disagree": 0, "too_close_to_tell": 3}}, "PBEsol against r²SCAN": {"on_each_member's_sign": {"agree": 4, "disagree": 0}, "on_each_pair's_order": {"agree": 3, "disagree": 0, "too_close_to_tell": 3}, "mean_difference": 0.165, "mean_absolute_difference_as_percent_of_the_mean_size": 6.0, "mean_absolute_difference_in_changes_between_members_as_percent_of_their_mean_size": 57.1}, "RPBE against r²SCAN": {"on_each_member's_sign": {"agree": 4, "disagree": 0}, "on_each_pair's_order": {"agree": 3, "disagree": 0, "too_close_to_tell": 3}, "mean_difference": -0.287, "mean_absolute_difference_as_percent_of_the_mean_size": 10.4, "mean_absolute_difference_in_changes_between_members_as_percent_of_their_mean_size": 32.1}}}]}